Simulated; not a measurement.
{"property": "how strain changes a point defect's energies", "host": "bixbyite Y2O3", "formula": "Y2O3", "defect": "Ge on a site of Y paired with Si on a site of Y", "symbol": "Ge_Y–Si_Y", "method": "Plane-wave PAW DFT, in a supercell of 160 sites with one k-point away from Γ, Gaussian smearing of 0.01 eV and no symmetry, at 0 K and without vibrations, dispersion or spin–orbit coupling. Each charge starts from its own lowest site, structure and spin, which a search of many sites, rebonded shapes and random moves had found in r²SCAN and HSE06, without strain and with an older build. HSE06 relaxed the atoms to 0.005 eV/Å without strain, and to 0.01 at each strain of the series. DD-r²SCAN and r²SCAN each moved the atoms again, without strain. Each method has its own lattice and elastic constants, and its cutoff's middle is 510 eV in HSE06, 570 eV in DD-r²SCAN and 570 eV in r²SCAN. DD-r²SCAN is a dielectric-dependent global hybrid on r²SCAN, whose 26.7% of exact exchange is the inverse of r²SCAN's optical permittivity. Each relaxed cell was searched for lower electronic states. A strained one starts from the unstrained structure and magnetic order, so another form may come lower under strain. Dipoles come from the stress less the perfect supercell's, averaged over the defect's own symmetry. Charged formation energies have Kumagai and Oba's correction, with r²SCAN's static permittivity and its slope in the strain. Their dipoles take the band edge's own slope, in place of the program's estimated offset.", "known_error": "Against measurements, and as a share of their mean size, HSE06 missed the volumes of 12 dopants in Si, Ge, GaAs and diamond by 20% on average, the pressure shifts of 16 levels in Si, Ge, GaAs and InP by 19%, and the traceless dipoles of 6 defects in Si and diamond by 26%, with every clear sign right. Most of those levels' shifts are largely the band's own. No other host was checked, and so no oxide or nitride.", "definitions": "Strain and stress are positive in tension. The conventional cell's a lies along x and its b in the plane of x and y, and tensors are listed as xx, yy, zz, yz, xz and xy. The elastic dipole is minus the formation energy's slope in the strain, with the atoms' chemical potentials fixed. The relaxation volume is that energy's slope in the pressure, where 1 Å³ is 6.24 meV/GPa. It's the crystal's change of volume at a fixed number of sites. An atom's listed neighbours are only its nearest, and may leave out bonds that are over about a tenth longer. A charged defect's values depend on where its electrons go, and have the Fermi level tied to the valence band's top unless they name the conduction band. Where a strain splits either edge, dipoles and slopes take its mean, while the series takes the highest valence state and the lowest conduction one. Under biaxial strain the crystal is a film on the named plane with a free face, and under uniaxial stress a bar along the named direction with free sides, both by linear elasticity. Slopes are for the printed orientation under each equivalent plane or direction. The series takes at each sign the one that lowers the energy most, as if the defect could turn. Each charge is oriented and turned by itself, so the difference of two charges' printed slopes needn't be a level's. The values hold only for the printed form and its copies under the host's symmetry. Any form on an unlike site or along an unlike bond wasn't strained, though it can lie close in energy and have slopes of the other sign.", "notes": ["By the search it can also take the charge +3 and +4, at which it wasn't strained."], "host_crystal": {"space_group": "Ia-3", "a_b_c_Å": {"HSE06": [10.587, 10.587, 10.587], "DD-r²SCAN": [10.566, 10.566, 10.566], "r²SCAN": [10.609, 10.609, 10.609]}, "volume_per_atom_Å3": {"HSE06": 14.83, "DD-r²SCAN": 14.75, "r²SCAN": 14.93}, "bulk_modulus_GPa": {"HSE06": 149, "DD-r²SCAN": 156, "r²SCAN": 149}, "elastic_constants_in_HSE06_GPa": {"C11": 226, "C12": 110, "C44": 76}, "band_gap_eV": {"HSE06": 5.69, "DD-r²SCAN": 6.87, "r²SCAN": 4.67}, "gap_under_pressure_meV_per_GPa": {"HSE06": 28.9, "DD-r²SCAN": 29.2, "r²SCAN": 27.2}, "dipole_to_add_per_unit_charge_for_the_conduction_band_in_HSE06_eV": [4.3, 4.3, 4.3, 0.0, 0.0, 0.0]}, "states": [{"charge": 2, "net_spin_μB": 0, "structure_in_HSE06": {"point_group_within_0.1_Å": "1", "in_words": "One Ge has 4 O at 1.77 to 1.81 Å, and lies 0.35 Å from a site of Y, which in the perfect crystal has 6 neighbours at a mean 2.28 Å. One Si has 4 O at 1.66 to 1.69 Å, and lies 0.40 Å from a site of Y, which in the perfect crystal has 6 neighbours at a mean 2.28 Å. The host's other largest moves are O by 0.77 Å, O by 0.76 Å, O by 0.70 Å and O by 0.59 Å.", "nearest_atoms_Å": ["Ge -0.04 -1.37 1.33", "Si 0.04 1.37 -1.33", "O 1.21 0.53 -0.50", "O -0.85 2.36 -0.30", "O -0.83 0.29 -2.28", "O 1.00 2.38 -2.29", "O -1.34 -0.39 0.64", "O -0.99 -2.35 2.51", "O 1.18 -2.36 0.43", "O 0.99 -0.37 2.43"]}, "Bader_charges_and_volumes_in_HSE06": "Ge +2.47 e and 7.7 Å³; Si +3.27 e and 3.1 Å³; the perfect host's O -1.49 e and 16.2 Å³; the perfect host's Y +2.23 e and 12.8 Å³", "elastic_dipole_eV": {"HSE06": [-26.5, -16.4, -19.5, -4.7, 1.4, 1.8], "DD-r²SCAN": [-28.9, -18.5, -21.8, -5.0, 1.4, 2.0], "r²SCAN": [-27.0, -17.2, -20.3, -4.7, 1.3, 1.8]}, "relaxation_volume_Å3": {"HSE06": -22.4, "DD-r²SCAN": -23.7, "r²SCAN": -23.1}, "relaxation_volume_with_the_Fermi_level_at_the_conduction_band_Å3": {"HSE06": -13.1, "DD-r²SCAN": -14.3, "r²SCAN": -14.4}, "slopes_of_the_formation_energy": {"meV_per_%_of_biaxial_strain": {"(0 0 1)": {"HSE06": 238, "DD-r²SCAN": 257, "r²SCAN": 237}, "(0 1 0)": {"HSE06": 300, "DD-r²SCAN": 322, "r²SCAN": 300}, "(1 0 0)": {"HSE06": 100, "DD-r²SCAN": 114, "r²SCAN": 104}}, "meV_per_%_of_strain_under_uniaxial_stress": {"[1 1 0]": {"HSE06": 74, "DD-r²SCAN": 80, "r²SCAN": 73}, "[1 -1 0]": {"HSE06": 117, "DD-r²SCAN": 128, "r²SCAN": 118}, "[1 0 -1]": {"HSE06": 137, "DD-r²SCAN": 147, "r²SCAN": 136}, "[1 0 1]": {"HSE06": 104, "DD-r²SCAN": 113, "r²SCAN": 105}, "[0 1 -1]": {"HSE06": -16, "DD-r²SCAN": -13, "r²SCAN": -14}, "[0 1 1]": {"HSE06": 96, "DD-r²SCAN": 106, "r²SCAN": 98}}}}, {"charge": 0, "net_spin_μB": 0, "structure_in_HSE06": {"point_group_within_0.1_Å": "1", "in_words": "One Ge has 3 O at 1.88 to 2.03 Å, and lies 0.41 Å from a site of Y, which in the perfect crystal has 6 neighbours at a mean 2.28 Å. One Si has 4 O at 1.64 to 1.69 Å, and lies 0.46 Å from a site of Y, which in the perfect crystal has 6 neighbours at a mean 2.28 Å. The host's other largest moves are O by 0.96 Å, O by 0.79 Å, O by 0.52 Å and O by 0.49 Å.", "nearest_atoms_Å": ["Ge -1.29 -1.45 0.18", "Si 1.29 1.45 -0.18", "O 0.64 0.51 -1.35", "O 2.34 2.49 -0.98", "O 2.26 0.46 0.78", "O 0.36 2.42 0.84", "O -0.70 -0.28 1.53", "O -2.81 -2.26 1.17", "O -0.07 -2.84 1.00", "O -0.65 2.98 -1.92"]}, "Bader_charges_and_volumes_in_HSE06": "Ge +1.32 e and 18.2 Å³; Si +3.27 e and 3.1 Å³", "elastic_dipole_eV": {"HSE06": [-6.6, -6.0, -9.6, -2.4, 1.6, 0.9], "DD-r²SCAN": [-7.7, -7.4, -11.6, -2.6, 1.9, 1.0], "r²SCAN": [-7.4, -6.9, -10.9, -2.4, 1.5, 0.9]}, "relaxation_volume_Å3": {"HSE06": -8.0, "DD-r²SCAN": -9.1, "r²SCAN": -9.0}, "slopes_of_the_formation_energy": {"meV_per_%_of_biaxial_strain": {"(0 0 1)": {"HSE06": 32, "DD-r²SCAN": 35, "r²SCAN": 34}, "(0 1 0)": {"HSE06": 104, "DD-r²SCAN": 119, "r²SCAN": 114}, "(1 0 0)": {"HSE06": 92, "DD-r²SCAN": 113, "r²SCAN": 103}}, "meV_per_%_of_strain_under_uniaxial_stress": {"[1 1 0]": {"HSE06": 2, "DD-r²SCAN": 2, "r²SCAN": 2}, "[1 -1 0]": {"HSE06": 24, "DD-r²SCAN": 26, "r²SCAN": 25}, "[1 0 -1]": {"HSE06": 61, "DD-r²SCAN": 71, "r²SCAN": 64}, "[1 0 1]": {"HSE06": 23, "DD-r²SCAN": 26, "r²SCAN": 27}, "[0 1 -1]": {"HSE06": 8, "DD-r²SCAN": 15, "r²SCAN": 12}, "[0 1 1]": {"HSE06": 66, "DD-r²SCAN": 76, "r²SCAN": 70}}}}, {"charge": -2, "net_spin_μB": 0, "structure_in_HSE06": {"point_group_within_0.1_Å": "1", "in_words": "One Si lies between the sites, with 3 O at 1.64 to 1.70 Å. One Ge has 2 O at 1.94 to 1.96 Å, and lies 0.67 Å from a site of Y, which in the perfect crystal has 6 neighbours at a mean 2.28 Å. A site of Y, which in the perfect crystal has 6 neighbours at a mean 2.28 Å, is empty, with 2 O at 1.69 to 1.75 Å, 1 O at 2.02 Å and 3 O at 2.68 to 2.81 Å from its middle. The host's other largest moves are O by 0.70 Å, O by 0.54 Å, O by 0.48 Å and O by 0.43 Å.", "nearest_atoms_Å": ["Si 0.25 -0.39 -0.29", "Ge -0.01 1.41 1.53", "O -1.39 -0.46 -0.13", "O 0.87 -1.87 0.23", "O 1.00 0.12 -1.73", "O 1.09 2.83 0.81", "O 1.12 0.53 2.88", "O -2.14 -2.60 -2.29", "O 1.20 -2.76 -2.67", "O -1.79 0.74 -2.78"]}, "Bader_charges_and_volumes_in_HSE06": "Si +2.24 e and 8.3 Å³; Ge +0.93 e and 18.5 Å³", "elastic_dipole_eV": {"HSE06": [5.2, 4.2, 5.2, 5.0, 6.6, 3.1], "DD-r²SCAN": [4.4, 3.2, 4.4, 5.5, 6.8, 3.1], "r²SCAN": [4.3, 3.3, 4.2, 5.0, 6.5, 3.1]}, "relaxation_volume_Å3": {"HSE06": 5.2, "DD-r²SCAN": 4.1, "r²SCAN": 4.2}, "relaxation_volume_with_the_Fermi_level_at_the_conduction_band_Å3": {"HSE06": -4.0, "DD-r²SCAN": -5.3, "r²SCAN": -4.5}, "slopes_of_the_formation_energy": {"meV_per_%_of_biaxial_strain": {"(0 0 1), (1 0 0)": {"HSE06": -43, "DD-r²SCAN": -32, "r²SCAN": -32}, "(0 1 0)": {"HSE06": -63, "DD-r²SCAN": -56, "r²SCAN": -52}}, "meV_per_%_of_strain_under_uniaxial_stress": {"[1 1 0]": {"HSE06": -55, "DD-r²SCAN": -50, "r²SCAN": -50}, "[1 -1 0]": {"HSE06": 20, "DD-r²SCAN": 24, "r²SCAN": 24}, "[1 0 -1]": {"HSE06": 53, "DD-r²SCAN": 59, "r²SCAN": 57}, "[1 0 1]": {"HSE06": -104, "DD-r²SCAN": -104, "r²SCAN": -99}, "[0 1 -1]": {"HSE06": 43, "DD-r²SCAN": 52, "r²SCAN": 47}, "[0 1 1]": {"HSE06": -77, "DD-r²SCAN": -78, "r²SCAN": -72}}}}], "levels": [{"transition": "(+2/0)", "notes": ["These charges' lowest forms are different centres, on unlike sites, along unlike axes or with their parts exchanged. So this level and its shifts hold only if the defect can move from one to the other."], "above_the_valence_band_eV": {"HSE06": 3.35, "DD-r²SCAN": 4.17, "r²SCAN": 2.56}, "growth_of_its_distance_from_the_valence_band_meV_per_GPa": {"HSE06": 45, "DD-r²SCAN": 45, "r²SCAN": 44}, "growth_of_its_distance_from_the_conduction_band_meV_per_GPa": {"HSE06": -16, "DD-r²SCAN": -16, "r²SCAN": -17}}, {"transition": "(0/-2)", "notes": ["These charges' lowest forms are different centres, on unlike sites, along unlike axes or with their parts exchanged. So this level and its shifts hold only if the defect can move from one to the other."], "above_the_valence_band_eV": {"HSE06": 4.95, "DD-r²SCAN": 5.79, "r²SCAN": 4.17}, "growth_of_its_distance_from_the_valence_band_meV_per_GPa": {"HSE06": 41, "DD-r²SCAN": 41, "r²SCAN": 41}, "growth_of_its_distance_from_the_conduction_band_meV_per_GPa": {"HSE06": -12, "DD-r²SCAN": -12, "r²SCAN": -14}}], "agreement_of_the_methods": "Each of the defect's volumes and slopes has 3 methods. Of the 34 that aren't close to zero, they agree on every sign, and their range is a median 9% of the largest size. They agree on the order of the charges' volumes.", "series_in_HSE06": {"hydrostatic_pressure": {"volume_change_%": [-1.5, 0.0, 1.5], "pressure_GPa": [2.31, 0.0, -2.16], "band_gap_eV": [5.75, 5.685, 5.621], "charge_+2": {"change_in_formation_energy_meV": [-322, 0, 291], "the_same_at_the_conduction_band_meV": [-192, 0, 162], "mean_distance_from_Ge_to_its_4_nearest_O_Å": [1.795, 1.798, 1.801], "mean_distance_from_Si_to_its_4_nearest_O_Å": [1.675, 1.678, 1.68]}, "charge_0": {"change_in_formation_energy_meV": [-126, 0, 98], "mean_distance_from_Ge_to_its_3_nearest_O_Å": [1.967, 1.967, 1.968], "mean_distance_from_Si_to_its_4_nearest_O_Å": [1.671, 1.674, 1.677]}, "charge_-2": {"change_in_formation_energy_meV": [57, 0, -76], "mean_distance_from_Si_to_its_3_nearest_O_Å": [1.673, 1.676, 1.678], "mean_distance_from_Ge_to_its_2_nearest_O_Å": [1.939, 1.948, 1.957]}, "(+2/0)_between_different_centres_above_the_valence_band_eV": [3.448, 3.35, 3.253], "(0/-2)_between_different_centres_above_the_valence_band_eV": [5.045, 4.954, 4.867]}, "biaxial_strain_on_(0 0 1)_unless_another_is_named": {"strain_%": [-2.0, -1.0, 0.0, 1.0, 2.0], "stress_GPa": [-4.82, -2.34, 0.0, 2.22, 4.31], "volume_change_per_unit_strain": 1.02, "band_gap_eV": [5.732, 5.714, 5.685, 5.617, 5.537], "rise_of_the_valence_top_beyond_its_mean_slope_meV": [33, 13, 0, 23, 56], "charge_+2": {"plane": ["(0 1 0)", "(0 1 0)", null, "(1 0 0)", "(1 0 0)"], "change_in_formation_energy_meV": [-586, -282, 0, 127, 244], "the_same_at_the_conduction_band_meV": [-493, -225, 0, -9, -52], "mean_distance_from_Ge_to_its_4_nearest_O_Å": [1.792, 1.795, 1.798, 1.799, 1.799], "mean_distance_from_Si_to_its_4_nearest_O_Å": [1.672, 1.675, 1.678, 1.678, 1.677]}, "charge_0": {"plane": ["(0 1 0)", "(0 1 0)", null, "(0 0 1)", "(0 0 1)"], "change_in_formation_energy_meV": [-294, -125, 0, 18, 9], "mean_distance_from_Ge_to_its_3_nearest_O_Å": [1.968, 1.968, 1.967, 1.968, 1.968], "mean_distance_from_Si_to_its_4_nearest_O_Å": [1.668, 1.672, 1.674, 1.675, 1.675]}, "charge_-2": {"plane": ["(1 0 0)", "(1 0 0)", null, "(0 1 0)", "(0 1 0)"], "change_in_formation_energy_meV": [-30, 2, 0, -124, -305], "mean_distance_from_Si_to_its_3_nearest_O_Å": [1.673, 1.675, 1.676, 1.677, 1.677], "mean_distance_from_Ge_to_its_2_nearest_O_Å": [1.929, 1.939, 1.948, 1.951, 1.953]}, "(+2/0)_between_different_centres_above_the_valence_band_eV": [3.496, 3.428, 3.35, 3.295, 3.232], "(0/-2)_between_different_centres_above_the_valence_band_eV": [5.085, 5.017, 4.954, 4.883, 4.797]}, "uniaxial_stress_along_[1 1 0]_unless_another_is_named": {"strain_%": [-1.0, 0.0, 1.0], "stress_GPa": [-1.86, 0.0, 1.8], "volume_change_per_unit_strain": 0.41, "band_gap_eV": [5.696, 5.685, 5.658], "rise_of_the_valence_top_beyond_its_mean_slope_meV": [5, 0, 8], "charge_+2": {"direction": ["[1 0 -1]", null, "[0 1 -1]"], "change_in_formation_energy_meV": [-131, 0, -7], "the_same_at_the_conduction_band_meV": [-110, 0, -62], "mean_distance_from_Ge_to_its_4_nearest_O_Å": [1.796, 1.798, 1.798], "mean_distance_from_Si_to_its_4_nearest_O_Å": [1.676, 1.678, 1.678]}, "charge_0": {"direction": ["[0 1 1]", null, "[1 1 0]"], "change_in_formation_energy_meV": [-75, 0, -2], "mean_distance_from_Ge_to_its_3_nearest_O_Å": [1.965, 1.967, 1.967], "mean_distance_from_Si_to_its_4_nearest_O_Å": [1.674, 1.674, 1.674]}, "charge_-2": {"direction": ["[1 0 -1]", null, "[1 0 1]"], "change_in_formation_energy_meV": [-72, 0, -125], "mean_distance_from_Si_to_its_3_nearest_O_Å": [1.675, 1.676, 1.676], "mean_distance_from_Ge_to_its_2_nearest_O_Å": [1.949, 1.948, 1.95]}, "(+2/0)_between_different_centres_above_the_valence_band_eV": [3.378, 3.35, 3.352], "(0/-2)_between_different_centres_above_the_valence_band_eV": [4.955, 4.954, 4.892]}}, "run_times": ["HSE06 relaxation and search for lower states of the perfect supercell, in the DFT code (160 atoms): 39 s on one H200.", "HSE06 relaxation and search for lower states, in the DFT code, 3 runs (160 atoms): 39 to 42 s each on one H100.", "HSE06 relaxations and searches for lower states under strain of the perfect supercell, in the DFT code, 6 runs (160 atoms): 62 to 134 s each on one H200.", "HSE06 relaxations and searches for lower states under strain of the perfect supercell, in the DFT code, 3 runs (160 atoms): 72 to 123 s each on one H100.", "HSE06 relaxations and searches for lower states under strain, in the DFT code, 3 runs (160 atoms): 270 to 306 s each on one H100.", "DD-r²SCAN relaxation and search for lower states of the perfect supercell, in the DFT code (160 atoms): 51 s on one H200.", "DD-r²SCAN relaxation and search for lower states, in the DFT code, 3 runs (160 atoms): 57 to 64 s each on one H100.", "r²SCAN relaxation and search for lower states of the perfect supercell, in the DFT code (160 atoms): 117 s on 16 vCPUs (AMD EPYC).", "r²SCAN relaxation and search for lower states, in the DFT code, 3 runs (160 atoms): 250 to 492 s each on 16 vCPUs (Intel Xeon 6975P-C, Intel Xeon Platinum 8488C)."]}